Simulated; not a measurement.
{"formula": "LaIn2Ge", "space_group": "P4mm", "property": "Bader charges", "method": {"name": "r²SCAN, with Bader's analysis of the density", "program": "our DFT code", "known_error": "In our tests on over 100 crystals, our DFT code's and VASP's mean charges of an element differed by 0.01 e in the median, and by about 0.3 e at most, in perchlorates, where our DFT code's match a calculation with all the electrons."}, "notes": ["A Bader charge is not an oxidation state: in a salt it's usually smaller, and in an alloy it also counts how the atoms share the space.", "Our own script averages the atoms' charges, and gives any maximum of the density on a bond between two like atoms of a non-metal or metalloid to those atoms.", "Electrons between the atoms, as in an electride, count as an atom's unless the density has a maximum there."], "caution": "The crystal's structure or ground state is in some doubt; see the notes after the results.", "values": {"mean_charges_e": {"La": 1.41, "In": -0.17, "Ge": -1.07}, "mean_basin_volumes_Å3": {"La": 24.1, "In": 26.4, "Ge": 28.1}}, "structure": {"cell": {"a": 4.333, "c": 5.593}, "sites": [["La", "1a", 0, 0, 0], ["In", "2c", 0.5, 0, 0.4766], ["Ge", "1b", 0.5, 0.5, 0.8412]], "relaxed_in": "r²SCAN", "starting_structure": "a guess, made by putting other elements into another crystal's structure, and relaxing or resizing it with learned potentials"}, "ground_state": {"method": "r²SCAN", "program": "our DFT code", "energy_above_hull_meV_per_atom": 8, "magnetic_order": "none"}, "notes_on_the_results": {"notes": ["The remaining notes are on the crystal's structure and ground state.", "Learned potentials relaxed some other structures of this formula and put them higher, and DFT didn't calculate them, so one may still be lower."]}, "run_times": {"this_property": ["Our DFT code, r²SCAN single point with Bader charges (4 atoms, 1,936 k-points): 31 s on 4 vCPUs (AMD EPYC)."]}}